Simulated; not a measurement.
{"series": "Clusters of 2 atoms on W(110)", "what_changes": "the metal", "about": "These values are gathered from the members' own records, and the series may have further members that aren't given here. A pair of members is compared in the methods that have both. The methods disagree on it if two put it in opposite orders, each by more than any stated margin, and it's otherwise too close to tell if one is within that margin. Signs are counted likewise. A percentage is null where the mean size is within the margin. Agreement between methods doesn't show that they're right.", "quantities": [{"quantity": "binding per atom, against lone adatoms, in eV", "methods_and_checks": ["Slab DFT in our DFT code, on the lowest flat and heaped clusters that a search with learned potentials and DFT found. Each semilocal method relaxed those, and any hybrid's or VASP's values are single points. A positive binding is a gain. One that breaks or much stretches a bond of the slab counts as reacted, and is used only where no other was found, or where most clusters react. A cluster is heaped if an atom sits on top of others, or stands over 1.2 Å above one and clearly further from the slab, so an upright one counts. Any other is called flat, and can be tilted, puckered or even three-dimensional. Either may be a saddle. This method missed our own marks against measurements. In r²SCAN+rVV10, dimers' binding on metals had a median error of 47% (0.09 eV; always guessing the measured median gives 34%), too strong in 6 of 14, with the right sign in 10 of 11 changes over 0.1 eV. Lone atoms' binding, nearly all on metals, had a median error of 26% (0.53 eV; always guessing the measured median gives 15%), too strong in 21 of 26, with the right sign in 48 of 62 changes over 0.1 eV. Whether the flat cluster of six is the lower gave the observed wetting in 50 of 59 pairs, and wrongly said 'wets' in 9 and 'does not wet' in 0, while guessing that metals alone are wetted gets 50. No nitride, silica or passivated face was among these. The search can miss a form's lowest cluster, and the slab, its mesh or a sheet's cell can be too small. A search of twice the effort from another seed, on 25 random pairs whose surface mostly stays intact, ended over 0.1 eV lower for 8 of 129 structures and as much higher for 1 (by at most 1.2 eV, or 11% of that one's binding against free atoms). It found 6 forms that the first hadn't, and missed 3. With a denser mesh (and a metal one layer thicker) or a wider sheet, the binding per atom of 12 clusters of four against free atoms moved by at most 0.09 eV (2%). Heaped less flat moved by at most 0.11 eV (10% of its mean size), but for one case whose new search missed the lowest heap, by 2.0 eV."], "members": [{"member": "Ag", "r²SCAN+rVV10": 0.05, "RPBE": 0.01, "PBEsol": 0.05}, {"member": "Al", "r²SCAN+rVV10": 0.18, "RPBE": 0.17, "PBEsol": 0.19}, {"member": "Au", "r²SCAN+rVV10": 0.03, "RPBE": -0.01, "PBEsol": 0.03}, {"member": "Bi", "r²SCAN+rVV10": -0.06, "RPBE": -0.07, "PBEsol": -0.04}, {"member": "Cu", "r²SCAN+rVV10": 0.12, "RPBE": 0.07, "PBEsol": 0.11}, {"member": "Fe", "r²SCAN+rVV10": 0.1, "RPBE": 0.07}, {"member": "In", "r²SCAN+rVV10": 0.1, "RPBE": 0.06, "PBEsol": 0.12}, {"member": "Ir", "r²SCAN+rVV10": 0.01, "RPBE": -0.03, "PBEsol": 0.03}, {"member": "Mg", "r²SCAN+rVV10": 0.01, "RPBE": 0.03, "PBEsol": 0.02}, {"member": "Mn", "r²SCAN+rVV10": 0.08, "RPBE": 0.1, "PBEsol": 0.17}, {"member": "Mo", "r²SCAN+rVV10": 0.07, "RPBE": 0.07, "PBEsol": 0.15}, {"member": "Nb", "note": "Its own record lists doubts.", "r²SCAN+rVV10": 0.2, "RPBE": 0.19, "PBEsol": 0.25}, {"member": "Ni", "r²SCAN+rVV10": 0.13, "RPBE": 0.08}, {"member": "Pd", "note": "Its own record lists doubts.", "r²SCAN+rVV10": 0.05, "RPBE": 0.01, "PBEsol": 0.05}, {"member": "Pt", "note": "Its own record lists doubts.", "r²SCAN+rVV10": 0.04, "RPBE": -0.01, "PBEsol": 0.05}, {"member": "Re", "r²SCAN+rVV10": -0.08, "RPBE": -0.09, "PBEsol": -0.02}, {"member": "Rh", "r²SCAN+rVV10": 0.02, "RPBE": -0.01, "PBEsol": 0.04}, {"member": "Ru", "r²SCAN+rVV10": -0.06, "RPBE": -0.08, "PBEsol": -0.03}, {"member": "Sb", "r²SCAN+rVV10": -0.12, "RPBE": -0.11, "PBEsol": -0.09}, {"member": "Sn", "note": "Its own record lists doubts.", "r²SCAN+rVV10": 0.12, "RPBE": 0.1, "PBEsol": 0.13}, {"member": "Ta", "r²SCAN+rVV10": 0.21, "RPBE": 0.18, "PBEsol": 0.24}, {"member": "Ti", "r²SCAN+rVV10": 0.01, "RPBE": 0.1, "PBEsol": 0.16}, {"member": "W", "r²SCAN+rVV10": 0.11, "RPBE": 0.1, "PBEsol": 0.17}, {"member": "Zn", "r²SCAN+rVV10": 0.09, "RPBE": 0.04, "PBEsol": 0.09}], "agreement": {"margin": 0.04, "RPBE against r²SCAN+rVV10": {"on_each_member's_sign": {"agree": 15, "disagree": 0, "too_close_to_tell": 9}, "on_each_pair's_order": {"agree": 179, "disagree": 1, "too_close_to_tell": 96}, "mean_difference": -0.0183, "mean_absolute_difference_as_percent_of_the_mean_size": 35.1, "mean_absolute_difference_in_changes_between_members_as_percent_of_their_mean_size": 33.2}, "PBEsol against r²SCAN+rVV10": {"on_each_member's_sign": {"agree": 13, "disagree": 0, "too_close_to_tell": 9}, "on_each_pair's_order": {"agree": 153, "disagree": 2, "too_close_to_tell": 76}, "mean_difference": 0.0314, "mean_absolute_difference_as_percent_of_the_mean_size": 39.0, "mean_absolute_difference_in_changes_between_members_as_percent_of_their_mean_size": 38.7}}}, {"quantity": "energy per atom over the bulk metal, in eV", "methods_and_checks": ["Slab DFT in our DFT code, on the lowest flat and heaped clusters that a search with learned potentials and DFT found. Each semilocal method relaxed those, and any hybrid's or VASP's values are single points. A positive binding is a gain. One that breaks or much stretches a bond of the slab counts as reacted, and is used only where no other was found, or where most clusters react. A cluster is heaped if an atom sits on top of others, or stands over 1.2 Å above one and clearly further from the slab, so an upright one counts. Any other is called flat, and can be tilted, puckered or even three-dimensional. Either may be a saddle. This method missed our own marks against measurements. In r²SCAN+rVV10, dimers' binding on metals had a median error of 47% (0.09 eV; always guessing the measured median gives 34%), too strong in 6 of 14, with the right sign in 10 of 11 changes over 0.1 eV. Lone atoms' binding, nearly all on metals, had a median error of 26% (0.53 eV; always guessing the measured median gives 15%), too strong in 21 of 26, with the right sign in 48 of 62 changes over 0.1 eV. Whether the flat cluster of six is the lower gave the observed wetting in 50 of 59 pairs, and wrongly said 'wets' in 9 and 'does not wet' in 0, while guessing that metals alone are wetted gets 50. No nitride, silica or passivated face was among these. The search can miss a form's lowest cluster, and the slab, its mesh or a sheet's cell can be too small. A search of twice the effort from another seed, on 25 random pairs whose surface mostly stays intact, ended over 0.1 eV lower for 8 of 129 structures and as much higher for 1 (by at most 1.2 eV, or 11% of that one's binding against free atoms). It found 6 forms that the first hadn't, and missed 3. With a denser mesh (and a metal one layer thicker) or a wider sheet, the binding per atom of 12 clusters of four against free atoms moved by at most 0.09 eV (2%). Heaped less flat moved by at most 0.11 eV (10% of its mean size), but for one case whose new search missed the lowest heap, by 2.0 eV."], "members": [{"member": "Ag", "r²SCAN+rVV10": -0.04, "RPBE": -0.31, "PBEsol": -0.07}, {"member": "Al", "r²SCAN+rVV10": -0.73, "RPBE": -0.58, "PBEsol": -0.61}, {"member": "Au", "r²SCAN+rVV10": -0.42, "RPBE": -0.71, "PBEsol": -0.42}, {"member": "Cu", "r²SCAN+rVV10": 0.09, "RPBE": -0.1, "PBEsol": 0.09}, {"member": "Fe", "r²SCAN+rVV10": 0.27, "RPBE": 0.17}, {"member": "Ir", "r²SCAN+rVV10": -0.19, "RPBE": -0.44, "PBEsol": -0.08}, {"member": "Mg", "r²SCAN+rVV10": -0.63, "RPBE": -0.46, "PBEsol": -0.58}, {"member": "Mo", "r²SCAN+rVV10": 0.67, "RPBE": 0.53, "PBEsol": 0.76}, {"member": "Nb", "note": "Its own record lists doubts.", "r²SCAN+rVV10": 0.24, "RPBE": 0.21, "PBEsol": 0.37}, {"member": "Ni", "r²SCAN+rVV10": 0.0, "RPBE": -0.26}, {"member": "Pd", "note": "Its own record lists doubts.", "r²SCAN+rVV10": -0.64, "RPBE": -0.89, "PBEsol": -0.64}, {"member": "Pt", "note": "Its own record lists doubts.", "r²SCAN+rVV10": -0.81, "RPBE": -1.04, "PBEsol": -0.73}, {"member": "Re", "r²SCAN+rVV10": 1.08, "RPBE": 0.89, "PBEsol": 1.18}, {"member": "Rh", "r²SCAN+rVV10": -0.55, "RPBE": -0.76, "PBEsol": -0.45}, {"member": "Ru", "r²SCAN+rVV10": 0.13, "RPBE": -0.07, "PBEsol": 0.27}, {"member": "Ta", "r²SCAN+rVV10": 0.7, "RPBE": 0.6, "PBEsol": 0.75}, {"member": "Ti", "r²SCAN+rVV10": -0.28, "RPBE": -0.21, "PBEsol": -0.18}, {"member": "W", "r²SCAN+rVV10": 1.34, "RPBE": 1.12, "PBEsol": 1.34}, {"member": "Zn", "r²SCAN+rVV10": -0.37, "RPBE": -0.43, "PBEsol": -0.33}], "agreement": {"margin": 0.04, "RPBE against r²SCAN+rVV10": {"on_each_member's_sign": {"agree": 15, "disagree": 2, "too_close_to_tell": 2}, "on_each_pair's_order": {"agree": 155, "disagree": 8, "too_close_to_tell": 8}, "mean_difference": -0.137, "mean_absolute_difference_as_percent_of_the_mean_size": 36.8, "mean_absolute_difference_in_changes_between_members_as_percent_of_their_mean_size": 21.8}, "PBEsol against r²SCAN+rVV10": {"on_each_member's_sign": {"agree": 16, "disagree": 0, "too_close_to_tell": 1}, "on_each_pair's_order": {"agree": 129, "disagree": 0, "too_close_to_tell": 7}, "mean_difference": 0.0635, "mean_absolute_difference_as_percent_of_the_mean_size": 12.8, "mean_absolute_difference_in_changes_between_members_as_percent_of_their_mean_size": 8.5}}}, {"quantity": "heaped less flat, for the whole cluster (positive if flat is lower), in eV", "methods_and_checks": ["Slab DFT in our DFT code, on the lowest flat and heaped clusters that a search with learned potentials and DFT found. Each semilocal method relaxed those, and any hybrid's or VASP's values are single points. A positive binding is a gain. One that breaks or much stretches a bond of the slab counts as reacted, and is used only where no other was found, or where most clusters react. A cluster is heaped if an atom sits on top of others, or stands over 1.2 Å above one and clearly further from the slab, so an upright one counts. Any other is called flat, and can be tilted, puckered or even three-dimensional. Either may be a saddle. This method missed our own marks against measurements. In r²SCAN+rVV10, dimers' binding on metals had a median error of 47% (0.09 eV; always guessing the measured median gives 34%), too strong in 6 of 14, with the right sign in 10 of 11 changes over 0.1 eV. Lone atoms' binding, nearly all on metals, had a median error of 26% (0.53 eV; always guessing the measured median gives 15%), too strong in 21 of 26, with the right sign in 48 of 62 changes over 0.1 eV. Whether the flat cluster of six is the lower gave the observed wetting in 50 of 59 pairs, and wrongly said 'wets' in 9 and 'does not wet' in 0, while guessing that metals alone are wetted gets 50. No nitride, silica or passivated face was among these. The search can miss a form's lowest cluster, and the slab, its mesh or a sheet's cell can be too small. A search of twice the effort from another seed, on 25 random pairs whose surface mostly stays intact, ended over 0.1 eV lower for 8 of 129 structures and as much higher for 1 (by at most 1.2 eV, or 11% of that one's binding against free atoms). It found 6 forms that the first hadn't, and missed 3. With a denser mesh (and a metal one layer thicker) or a wider sheet, the binding per atom of 12 clusters of four against free atoms moved by at most 0.09 eV (2%). Heaped less flat moved by at most 0.11 eV (10% of its mean size), but for one case whose new search missed the lowest heap, by 2.0 eV."], "members": [{"member": "Au", "r²SCAN+rVV10": 2.14, "RPBE": 1.54, "PBEsol": 2.05}, {"member": "Ir", "r²SCAN+rVV10": 4.6, "RPBE": 4.1, "PBEsol": 4.86}, {"member": "Pt", "note": "Its own record lists doubts.", "r²SCAN+rVV10": 4.0, "RPBE": 3.3, "PBEsol": 3.9}, {"member": "Zn", "r²SCAN+rVV10": 1.45, "RPBE": 0.87, "PBEsol": 1.37}], "agreement": {"margin": 0.05, "all methods": {"on_each_member's_sign": {"agree": 4, "disagree": 0}, "on_each_pair's_order": {"agree": 6, "disagree": 0}}, "RPBE against r²SCAN+rVV10": {"on_each_member's_sign": {"agree": 4, "disagree": 0}, "on_each_pair's_order": {"agree": 6, "disagree": 0}, "mean_difference": -0.595, "mean_absolute_difference_as_percent_of_the_mean_size": 19.5, "mean_absolute_difference_in_changes_between_members_as_percent_of_their_mean_size": 5.5}, "PBEsol against r²SCAN+rVV10": {"on_each_member's_sign": {"agree": 4, "disagree": 0}, "on_each_pair's_order": {"agree": 6, "disagree": 0}, "mean_difference": -0.0025, "mean_absolute_difference_as_percent_of_the_mean_size": 4.3, "mean_absolute_difference_in_changes_between_members_as_percent_of_their_mean_size": 9.6}}}]}